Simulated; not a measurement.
{"reaction": "SiHCl3 + HN(CH3)2 → SiHCl2N(CH3)2 + HCl", "what": "Protolysis in the gas: the N(CH3)2 of HN(CH3)2 takes the place of Cl on Si, and that leaves with its H.", "about": "One reaction of two uncharged molecules in the gas. The first is a precursor for atomic layer or chemical vapour deposition, a fragment of one or the product of its earlier exchanges, and the other a co-reactant, etchant, by-product or radical that it may meet. Such reactions run where doses overlap, and are only analogues of those on a surface. The reaction was listed by rule, so the same pair may react faster in another way, and its molecules may never have been made. Each is taken as a monomer, though some, such as BH3 and many of Al's, dimerise. Formulas show which atoms are joined, and no multiple bonds.", "method": {"program": "PySCF 2.15.1, in Gaussian basis sets with density fitting. Elements beyond Kr have scalar-relativistic core potentials, and lighter ones no relativity.", "search": "The learned potential OrbMol-v2 searched each molecule's shapes, conformers and spins. It sought the path from random guesses with the bonds half made, and by drawing the free molecules together, and followed each saddle down on both sides. Isomers of one complex are taken to interconvert freely.", "structures": "The lowest few forms of each molecule and the lowest path's saddles were relaxed in ωB97X-D3(BJ), in def2-TZVP with def2-SVP on C and H. So were that path's intermediates, and the reactants' complex and the deepest one where the potential binds them by over 34 kJ/mol, in one whole spin. That functional also gave the harmonic vibrations (by finite differences), the dipoles, the Mayer bond orders and the Hirshfeld charges, whose free atoms are spherical, spin-restricted Hartree–Fock ones.", "energies": "Single points on those structures in def2-TZVPD, with no counterpoise correction. ωB97M-V is the main method, and each molecule has the spin that is lowest in it. Open shells are unrestricted, and so is a singlet saddle, pair's complex or molecule with a partly filled d shell, where ωB97X-D3(BJ) finds that lower. Those states were tested for stability only in that functional, from which the others start. The d⁰ molecules of Cr, Ru and Os were tested too, unless a doubt says otherwise, but are taken as open shells only where all four functionals prefer that by 8 kJ/mol or more, since exact exchange favours it. Other singlet molecules are restricted and untested. r²SCAN has no exact exchange, and usually puts barriers too low. Spin–orbit coupling is left out, but for the levels of free O, OH and halogen atoms, which are from separate first-order PBE0 runs in our DFT code.", "CCSD(T)": "On restricted Hartree–Fock orbitals with a frozen core, in def2-TZVPP, plus MP2's change on going to def2-QZVPP. It isn't extrapolated to a complete basis. Transition metals' outer s and p shells, and the d shells of Ga to Br and In to I, are correlated in these valence bases with no counterpoise correction, which overbinds their saddles and complexes (by up to 26 kJ/mol, or 39%, in a few tests in MP2).", "thermal_terms": "Ideal gases at 1 bar, of rigid rotors with unscaled harmonic vibrations, each in one conformer. The entropy of modes under about 100 cm⁻¹ is damped by Grimme's formula. All the methods share these terms.", "rates": "Transition-state theory from the free reactants over each saddle, with Eckart's tunnelling. That is in series with their meeting, as hard spheres 5 Å across, and with the products' parting, by detailed balance with such a meeting (or for a single product, with its falling apart at kT/h). They're forward rates, in the limit of high pressure, with any complex in a steady state. An error of 10 kJ/mol changes one eightfold at 300 °C. The shared entropies' error can be tenfold too, and isn't in the spread."}, "known_errors": ["Against measurements on small molecules, ωB97M-V missed three of our five marks. Its reaction enthalpies are off by 7 kJ/mol on average (8%) in 27 cases with no transition metal, which passed, and by 20 (24%) in 14 with one, which missed. Its 16 rates of abstraction are off threefold on average, which passed. Its 12 other rates are off twentyfold, and their changes between like cases by 106%, which missed. The worst are its only two of transition metals: Ti(NMe2)4 with NH3 is ten million times too slow, for no known reason, and Fe(CO)4 with H2, which changes spin, 20,000 times too fast. Its 20 activation energies are off by 7 kJ/mol (42%), which missed. In that order CCSD(T), which lacks that Ti case, is off by 6%, 16%, elevenfold, eightfold and 21%. Four more cases have no calculated rate. Nearly all the rates are of silanes and germanes, and none is of Mo, W, Ru, Rh or Ir, nor of an exchange between centres, a silylation, an addition to an oxo or a transfer of O.", "In 47 random cases with a rate, most of them small, a separate search from other random starts gave one over ten times higher in 1 (2%), by 300,000 times, and over ten times lower in 2.", "DFT refines only the potential's lowest saddle for a stage, unless that fails. "], "molecules": {"SiHCl3": {"spin": "singlet", "reacting_bonds": ["Si–Cl 2.03 Å, order 1.22"], "charges_e": ["Si +0.35"], "dipole_D": 0.83, "symmetry_number": 3}, "HN(CH3)2": {"spin": "singlet", "reacting_bonds": ["H–N 1.01 Å, order 0.98"], "dipole_D": 1.07, "symmetry_number": 1}, "SiHCl2N(CH3)2": {"spin": "singlet", "reacting_bonds": ["Si–N 1.69 Å, order 1.24"], "charges_e": ["Si +0.37"], "dipole_D": 2.58, "symmetry_number": 1}, "HCl": {"spin": "singlet", "reacting_bonds": ["H–Cl 1.28 Å, order 0.99"], "dipole_D": 1.26, "symmetry_number": 1}}, "reaction_enthalpy_at_298_K_kJ_mol": {"ωB97M-V": 13.9, "PW6B95-D3(BJ)": 16.7, "PBE0-D3(BJ)": 16.5, "r²SCAN-D4": 17.6, "CCSD(T)": 11.5, "range": "6.1 kJ/mol, 40% of their mean size", "signs": "agree"}, "of_which_zero_point_kJ_mol": -11.4, "reaction_entropy_at_298_K_J_mol_K": -9.0, "ωB97M-V_reaction_free_energy_at_1_bar_kJ_mol": {"100 °C": 17.8, "200 °C": 19.2, "300 °C": 20.5, "400 °C": 21.7}, "paths": [{"whole_spin": "singlet", "tries": 128, "path": "The lowest found. A lower one may exist.", "stages": [{"saddle_between": "the reactants' complex and the products' complex, by descents in DFT", "imaginary_mode_cm-1": "88i", "enthalpy_over_the_free_reactants_at_298_K_kJ_mol": {"ωB97M-V": 13.4, "PW6B95-D3(BJ)": 19.9, "PBE0-D3(BJ)": 7.7, "r²SCAN-D4": 6.9, "CCSD(T)": 14.6, "range": "13.0 kJ/mol, 104% of their mean size", "signs": "agree"}, "of_which_zero_point_kJ_mol": -0.1, "entropy_at_298_K_J_mol_K": -170.4, "parting": ["Si–Cl 3.12 Å, order 0.18", "H–N 1.14 Å, order 0.61"], "forming": ["Si–N 1.81 Å, order 0.91", "H–Cl 1.71 Å, order 0.47"], "charge_on_the_first_reactants_atoms_e": -0.31, "structure_Å": "Cl 0.00 0.00 0.00; Si 0.67 -1.77 -0.80; H 1.80 -1.47 -1.67; Cl 2.22 -4.43 -1.29; Cl -0.90 -2.68 -1.66; C 2.37 -2.09 1.31; H 2.76 -2.79 2.06; H 3.15 -1.91 0.56; H 2.09 -1.14 1.79; N 1.20 -2.71 0.65; H 1.60 -3.60 0.07; C 0.13 -3.10 1.59; H -0.65 -3.64 1.05; H 0.56 -3.76 2.36; H -0.30 -2.21 2.07"}], "lowest_complexes_found": [{"what": "the reactants' complex", "enthalpy_over_the_free_reactants_at_298_K_kJ_mol": {"ωB97M-V": -30.4, "PW6B95-D3(BJ)": -27.8, "PBE0-D3(BJ)": -31.4, "r²SCAN-D4": -28.2, "range": "3.6 kJ/mol, 12% of their mean size", "signs": "agree"}, "entropy_at_298_K_J_mol_K": -165.1, "parting": ["Si–Cl 2.07 Å, order 1.09", "H–N 1.02 Å, order 0.94"], "forming": ["Si–N 2.17 Å, order 0.49", "H–Cl 2.73 Å, order 0.00"], "charge_on_the_first_reactants_atoms_e": -0.25}]}], "rates": {"°C": [100, 200, 300, 400], "log10_rate_constant_cm3_per_molecule_and_s": {"ωB97M-V": [-17.3, -16.7, -16.4, -16.1], "PW6B95-D3(BJ)": [-18.2, -17.4, -17.0, -16.6], "PBE0-D3(BJ)": [-16.5, -16.1, -15.8, -15.6], "r²SCAN-D4": [-16.4, -16.0, -15.8, -15.6], "CCSD(T)": [-17.4, -16.9, -16.5, -16.2], "range": [1.8, 1.4, 1.2, 1.0]}, "ωB97M-V_log10_chance_per_collision": [-7.8, -7.4, -7.0, -6.8], "ωB97M-V_limited_at_300_°C_by": "a saddle", "ωB97M-V_tunnelling_factor_at_the_highest_saddle": [1.0, 1.0, 1.0, 1.0]}, "run_times": ["search over shapes, conformers and spins, with the learned potential OrbMol-v2, 4 runs (2 to 13 atoms): 10 to 41 s each on 4 vCPUs (AMD EPYC).", "ωB97X-D3(BJ) relaxations and vibrations, and single points in four functionals, in PySCF, 2 runs (5 to 13 atoms): 83 to 330 s each on 8 vCPUs (AMD EPYC, Intel Xeon).", "ωB97X-D3(BJ) relaxations and vibrations, and single points in four functionals, in PySCF, 2 runs (2 to 10 atoms): 8 to 95 s each on 4 vCPUs (AMD EPYC).", "search for a reaction's path, with the learned potential OrbMol-v2, 2 runs (15 atoms): 228 to 389 s each on 16 vCPUs (AMD EPYC, Intel Xeon).", "ωB97X-D3(BJ) saddle search and vibrations, and single points in four functionals, in PySCF (15 atoms): 1,983 s on 8 vCPUs (Intel Xeon).", "ωB97X-D3(BJ) relaxation of a complex, its vibrations, and single points in four functionals, in PySCF (15 atoms): 886 s on 8 vCPUs (AMD EPYC).", "CCSD(T) in a triple-zeta basis, and MP2 in that and a quadruple-zeta one, in PySCF, 2 runs (13 to 15 atoms): 869 to 1,843 s each on 16 vCPUs (Intel Xeon).", "CCSD(T) in a triple-zeta basis, and MP2 in that and a quadruple-zeta one, in PySCF, 3 runs (2 to 10 atoms): 4 to 143 s each on 4 vCPUs (AMD EPYC)."]}